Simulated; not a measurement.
{"formula": "Fr3H2Cl", "space_group": "P-3m1", "property": "band gap", "method": {"name": "HSE06, without phonons or spin–orbit coupling, but for the values that name the coupling", "program": "dft", "known_error": "In our tests on 150 semiconductors to which it gave 1 to 4 eV, HSE06 missed the measured gap by 0.3 eV on average, and was up to about 1 eV too narrow in ionic ones."}, "notes": ["The change that spin–orbit coupling makes to the gap is from HSE06 made self-consistent with it.", "The remaining notes are on the crystal's structure and ground state.", "Nearly all the compounds of Fr from which the hull is built are copies of like elements' compounds, so a missing competing phase is likelier than usual."], "values": {"band_gap_eV": 3.3, "gap_type": "indirect", "valence_top_at": "M", "conduction_bottom_at": "Γ", "least_direct_gap_eV": 3.44, "least_direct_gap_at": "Γ", "band_gap_with_spin_orbit_eV": 3.27, "least_direct_gap_with_spin_orbit_eV": 3.4}, "structure": {"cell": {"a": 4.671, "c": 11.607}, "sites": [["Fr", "1a", 0, 0, 0], ["Fr", "2d", "1/3", "2/3", 0.3086], ["H", "2d", "1/3", "2/3", 0.8454], ["Cl", "1b", 0, 0, 0.5]], "relaxed_in": "r²SCAN+rVV10", "starting_structure": "a guess, made by putting other elements into another crystal's structure, with its cell estimated from like compounds, by learned potentials and a fit to DFT's volumes"}, "ground_state": {"method": "r²SCAN+rVV10", "program": "dft", "energy_above_hull_meV_per_atom": 22, "band_gap_eV": 2.65, "band_gap_with_spin_orbit_eV": 2.63, "magnetic_order": "none"}, "run_times": {"this_property": ["HSE06 single point with band energies (6 atoms, 50 k-points, bands at 5 k-points): 9 s on 16 vCPUs (AMD EPYC).", "HSE06 single point (6 atoms, 36 k-points): 14 s on 16 vCPUs (Intel Xeon).", "HSE06+SOC single point (6 atoms, 36 k-points): 13 min on 16 vCPUs (AMD EPYC).", "Together these used 3.6 vCPU-hours."]}}